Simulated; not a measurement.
{"series": "Ordered monolayers: R–COOH → RCOO* + H*; bare wurtzite ZnO(10-10); 3.98 molecules per nm²", "what_changes": "the tail", "about": "These values are gathered from the members' own records, and the series may have further members that aren't given here. A pair of members is compared in the methods that have both. The methods disagree on it if two put it in opposite orders, each by more than any stated margin, and it's otherwise too close to tell if one is within that margin. Signs are counted likewise. A percentage is null where the mean size is within the margin. Agreement between methods doesn't show that they're right.", "quantities": [{"quantity": "the energy of the equation, per molecule, in eV", "methods_and_checks": ["Plane-wave PAW DFT in VASP 6.6.1, at 0 K with no vibrations. rev-vdW-DF2 relaxed the structures, and r²SCAN+rVV10, optB88-vdW and BEEF-vdW are single points on those. These calculations missed our marks against measured monolayers, as their changes of work function are off by 69 to 87%, mostly too negative, and their energies are unchecked. A second, harder search of 55 random layers found a packing over 0.1 eV lower for 3 of them, by up to 0.3 eV (16%). It moved their changes of work function, which depend strongly on the packing, by about 0.14 eV (12%) on average, and by up to 1.6 eV."], "members": [{"member": "R = ethyl", "rev-vdW-DF2": -2.19, "r²SCAN+rVV10": -2.38, "optB88-vdW": -2.38, "BEEF-vdW": -2.02}, {"member": "R = butyl", "rev-vdW-DF2": -2.34, "r²SCAN+rVV10": -2.53, "optB88-vdW": -2.6, "BEEF-vdW": -2.12}, {"member": "R = pentafluorophenyl", "rev-vdW-DF2": -2.52, "r²SCAN+rVV10": -2.79, "optB88-vdW": -2.84, "BEEF-vdW": -2.41}, {"member": "R = phenyl", "rev-vdW-DF2": -2.37, "r²SCAN+rVV10": -2.59, "optB88-vdW": -2.63, "BEEF-vdW": -2.15}, {"member": "R = benzyl", "rev-vdW-DF2": -2.47, "r²SCAN+rVV10": -2.71, "optB88-vdW": -2.77, "BEEF-vdW": -2.17}, {"member": "R = octyl", "rev-vdW-DF2": -2.63, "r²SCAN+rVV10": -2.8, "optB88-vdW": -3.01, "BEEF-vdW": -2.43}, {"member": "R = 11-aminoundecyl", "rev-vdW-DF2": -2.93, "r²SCAN+rVV10": -3.21, "optB88-vdW": -3.48, "BEEF-vdW": -2.42}, {"member": "R = 11-hydroxyundecyl", "rev-vdW-DF2": -2.91, "r²SCAN+rVV10": -3.19, "optB88-vdW": -3.46, "BEEF-vdW": -2.46}, {"member": "R = undec-10-enyl", "rev-vdW-DF2": -2.85, "r²SCAN+rVV10": -3.05, "optB88-vdW": -3.34, "BEEF-vdW": -2.49}, {"member": "R = undecyl", "rev-vdW-DF2": -2.88, "r²SCAN+rVV10": -3.07, "optB88-vdW": -3.37, "BEEF-vdW": -2.59}, {"member": "R = 12,12,12-trifluorododecyl", "rev-vdW-DF2": -2.99, "r²SCAN+rVV10": -3.24, "optB88-vdW": -3.55, "BEEF-vdW": -2.67}, {"member": "R = biphenyl-4-yl", "rev-vdW-DF2": -2.7, "r²SCAN+rVV10": -2.99, "optB88-vdW": -3.12, "BEEF-vdW": -2.31}, {"member": "R = dodecyl", "rev-vdW-DF2": -2.97, "r²SCAN+rVV10": -3.15, "optB88-vdW": -3.49, "BEEF-vdW": -2.67}, {"member": "R = octadecyl", "rev-vdW-DF2": -3.51, "r²SCAN+rVV10": -3.69, "optB88-vdW": -4.25, "BEEF-vdW": -3.09}], "agreement": {"margin": 0.1, "all methods": {"on_each_member's_sign": {"agree": 14, "disagree": 0}, "on_each_pair's_order": {"agree": 60, "disagree": 3, "too_close_to_tell": 28}}, "r²SCAN+rVV10 against rev-vdW-DF2": {"on_each_member's_sign": {"agree": 14, "disagree": 0}, "on_each_pair's_order": {"agree": 70, "disagree": 0, "too_close_to_tell": 21}, "mean_difference": -0.224, "mean_absolute_difference_as_percent_of_the_mean_size": 8.2, "mean_absolute_difference_in_changes_between_members_as_percent_of_their_mean_size": 12.8}, "optB88-vdW against rev-vdW-DF2": {"on_each_member's_sign": {"agree": 14, "disagree": 0}, "on_each_pair's_order": {"agree": 75, "disagree": 0, "too_close_to_tell": 16}, "mean_difference": -0.431, "mean_absolute_difference_as_percent_of_the_mean_size": 15.8, "mean_absolute_difference_in_changes_between_members_as_percent_of_their_mean_size": 45.3}, "BEEF-vdW against rev-vdW-DF2": {"on_each_member's_sign": {"agree": 14, "disagree": 0}, "on_each_pair's_order": {"agree": 64, "disagree": 0, "too_close_to_tell": 27}, "mean_difference": 0.304, "mean_absolute_difference_as_percent_of_the_mean_size": 11.1, "mean_absolute_difference_in_changes_between_members_as_percent_of_their_mean_size": 34.2}}}, {"quantity": "the change of work function, in eV", "methods_and_checks": ["Plane-wave PAW DFT in VASP 6.6.1, at 0 K with no vibrations. rev-vdW-DF2 relaxed the structures, and r²SCAN+rVV10, optB88-vdW and BEEF-vdW are single points on those. These calculations missed our marks against measured monolayers, as their changes of work function are off by 69 to 87%, mostly too negative, and their energies are unchecked. A second, harder search of 55 random layers found a packing over 0.1 eV lower for 3 of them, by up to 0.3 eV (16%). It moved their changes of work function, which depend strongly on the packing, by about 0.14 eV (12%) on average, and by up to 1.6 eV."], "members": [{"member": "R = ethyl", "rev-vdW-DF2": -0.66, "r²SCAN+rVV10": -0.58, "optB88-vdW": -0.65, "BEEF-vdW": -0.52}, {"member": "R = butyl", "rev-vdW-DF2": -0.56, "r²SCAN+rVV10": -0.49, "optB88-vdW": -0.55, "BEEF-vdW": -0.44}, {"member": "R = pentafluorophenyl", "rev-vdW-DF2": 0.74, "r²SCAN+rVV10": 0.8, "optB88-vdW": 0.77, "BEEF-vdW": 0.91}, {"member": "R = phenyl", "rev-vdW-DF2": -0.78, "r²SCAN+rVV10": -0.71, "optB88-vdW": -0.78, "BEEF-vdW": -0.66}, {"member": "R = benzyl", "rev-vdW-DF2": -0.43, "r²SCAN+rVV10": -0.36, "optB88-vdW": -0.43, "BEEF-vdW": -0.3}, {"member": "R = octyl", "rev-vdW-DF2": -0.69, "r²SCAN+rVV10": -0.62, "optB88-vdW": -0.68, "BEEF-vdW": -0.55}, {"member": "R = 11-aminoundecyl", "rev-vdW-DF2": -1.85, "r²SCAN+rVV10": -1.82, "optB88-vdW": -1.84, "BEEF-vdW": -1.7}, {"member": "R = 11-hydroxyundecyl", "rev-vdW-DF2": -1.26, "r²SCAN+rVV10": -1.21, "optB88-vdW": -1.25, "BEEF-vdW": -1.12}, {"member": "R = undec-10-enyl", "rev-vdW-DF2": -0.21, "r²SCAN+rVV10": -0.12, "optB88-vdW": -0.21, "BEEF-vdW": -0.09}, {"member": "R = undecyl", "rev-vdW-DF2": -0.68, "r²SCAN+rVV10": -0.61, "optB88-vdW": -0.67, "BEEF-vdW": -0.54}, {"member": "R = 12,12,12-trifluorododecyl", "rev-vdW-DF2": 0.63, "r²SCAN+rVV10": 0.7, "optB88-vdW": 0.64, "BEEF-vdW": 0.76}, {"member": "R = biphenyl-4-yl", "rev-vdW-DF2": -1.28, "r²SCAN+rVV10": -1.24, "optB88-vdW": -1.29, "BEEF-vdW": -1.17}, {"member": "R = dodecyl", "rev-vdW-DF2": -0.65, "r²SCAN+rVV10": -0.58, "optB88-vdW": -0.64, "BEEF-vdW": -0.51}, {"member": "R = octadecyl", "rev-vdW-DF2": -0.66, "r²SCAN+rVV10": -0.59, "optB88-vdW": -0.66, "BEEF-vdW": -0.53}], "agreement": {"margin": 0.3, "all methods": {"on_each_member's_sign": {"agree": 12, "disagree": 0, "too_close_to_tell": 2}, "on_each_pair's_order": {"agree": 61, "disagree": 0, "too_close_to_tell": 30}}, "r²SCAN+rVV10 against rev-vdW-DF2": {"on_each_member's_sign": {"agree": 13, "disagree": 0, "too_close_to_tell": 1}, "on_each_pair's_order": {"agree": 61, "disagree": 0, "too_close_to_tell": 30}, "mean_difference": 0.065, "mean_absolute_difference_as_percent_of_the_mean_size": 8.2, "mean_absolute_difference_in_changes_between_members_as_percent_of_their_mean_size": 2.2}, "optB88-vdW against rev-vdW-DF2": {"on_each_member's_sign": {"agree": 13, "disagree": 0, "too_close_to_tell": 1}, "on_each_pair's_order": {"agree": 61, "disagree": 0, "too_close_to_tell": 30}, "mean_difference": 0.00714, "mean_absolute_difference_as_percent_of_the_mean_size": 1.1, "mean_absolute_difference_in_changes_between_members_as_percent_of_their_mean_size": 1.2}, "BEEF-vdW against rev-vdW-DF2": {"on_each_member's_sign": {"agree": 12, "disagree": 0, "too_close_to_tell": 2}, "on_each_pair's_order": {"agree": 61, "disagree": 0, "too_close_to_tell": 30}, "mean_difference": 0.134, "mean_absolute_difference_as_percent_of_the_mean_size": 17.0, "mean_absolute_difference_in_changes_between_members_as_percent_of_their_mean_size": 2.3}}}]}